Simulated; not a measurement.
{"material": "P4/nmm HfSiS(001) on F-43m InP(110)", "family": "metals on semiconductors and insulators", "design": {"substrate": "InP", "film": "HfSiS", "fit": 1}, "method": "One abrupt interface between two stoichiometric slabs in vacuum, at 0 K, with the film strained to the substrate. Indices are on the axes of each space group's standard setting. Each crystal was relaxed beforehand in r²SCAN+rVV10 in VASP. The learned potential PET-MAD ranked its faces and endings, and with D3 chose the arrangement, and but for magnetic metals and some other magnets set the film's thinning and inner displacements and each slab's far face, which DFT holds as they are. r²SCAN+rVV10 in our DFT code (PAW, 480 eV, dipole correction) relaxed up to 6 Å on each side of the interface, and the same atoms of each slab alone, for up to three pairs of endings. The values are those of the pair with the highest work of separation less the cost of its two cuts, which is the potential's less what the bare slabs gain in DFT. Band edges are those of the unstrained bulk crystals in HSE06, plus any spin–orbit shift from r²SCAN in VASP, lined up by the atoms' potentials in each slab's middle, and followed to the interface along any field there.", "check_against_measurements": {"summary": "The barriers were compared with published measurements on 249 pairs, whatever face was measured and with a pair's two barriers related by its measured gap, and were 0.45 eV off for electrons and 0.53 for holes (root mean square), with the largest misses on wide gaps. Their differences between two substrates under one metal beat predicting none, though for electrons only narrowly without the gaps of over 5 eV, but those between two metals on one substrate didn't: they were 0.44 eV off against 0.38, though 70% of those measured at 0.2 eV or more had the right sign. The works were compared with those of 62 pairs, mostly from liquid drops on ceramics or glass and then raised by 28% (the median by which the solid metals' calculated surface energies exceed their liquids' measured surface tensions), and were 0.76 J/m² too high on average, most of all on nitrides, SiC and diamond, and their differences were worse than predicting none (1.04 against 0.54 J/m²). The dipole is unchecked. Where two metals' barriers were calculated to differ by 0.65 eV or more, the measured difference was typically a third of that, so a ranking of metals is the calculation's, and may not hold in real contacts. The 25 electron barriers that were calculated at 0.6 eV or less, with 1.5 eV or more for holes, were 0.5 eV too low on average. About a fifth of the library was added after this comparison: most of its magnets, ordered alloys and semimetals, every crystal of over 24 atoms, and those with Pr, Nd or a noble gas. Eleven electron barriers with those metals, seven of them Cr's, were then 0.77 eV off, or 0.43 without Cr on BN, which was 2.2 eV too low. Three more were stopped unfinished.", "properties": {"electron barrier": {"bar": "missed, with an error in a change of substrate of 0.63 eV, against a bar of 0.40 and 1.31 for predicting no change", "least_change_taken_as_resolved": "0.65 eV"}, "hole barrier": {"bar": "missed, with an error in a change of substrate of 0.80 eV, against a bar of 0.40 and 1.71 for predicting no change", "least_change_taken_as_resolved": "0.8 eV"}}, "failed": {"a barrier's change between two metals on one substrate": "an error of 0.44 eV, against a bar of 0.40 and 0.38 for predicting no change", "work of separation": "an error in a change of 1.04 J/m², against a bar of 0.45 and 0.54 for predicting no change"}}, "known_limit": "Against measurements of liquid metals on crystals with a gap, this method's works of separation did worse than predicting no change. They are those of ideal, clean faces, and can be many times the measured ones, above all on diamond, SiC and nitrides. Our DFT code often warns that a k-mesh, which is shifted off Γ, lacks the crystal's symmetry. For 107 bulk crystals with that warning, the HSE06 gaps were within 0.1 eV of VASP's. Its effect on the slabs is untested.", "warnings": ["Nothing tests how far the two crystals would react in time, or whether this interface could be grown. Other faces, endings or oxygen contents can give very different values."], "caution": "Some of these results are doubtful; see the notes after them.", "substrate": {"formula": "InP", "space_group": "F-43m", "lattice_lengths_A": [5.886, 5.886, 5.886], "face": "(110)", "cells_in_the_ending": 1, "outer_planes_before_relaxing": "InP, InP at 2.1 Å", "on_the_relaxed_bare_face": "each element's outermost atom lies at a depth of 0.0 Å for P and 0.7 Å for In", "hse06_gap_eV": 1.38, "r2scan_rvv10_gap_without_spin_orbit_coupling_eV": 1.06, "spin_orbit_coupling_included": true, "bare_ionisation_energy_eV": 5.61, "bare_electron_affinity_eV": 4.23}, "film": {"formula": "HfSiS", "space_group": "P4/nmm", "lattice_lengths_A": [3.515, 3.515, 7.999], "face": "(001)", "cells_in_the_ending": 1, "outer_planes_before_relaxing": "S, Hf at 0.9 Å", "on_the_relaxed_bare_face": "each element's outermost atom lies at a depth of 0.0 Å for S, 1.0 Å for Hf and 3.1 Å for Si", "note": "The lattice lengths are the unstrained crystal's, and the bare levels the strained film's.", "bare_work_function_eV": 4.74}, "fit": "6 cells of HfSiS(001) on 3 of InP(110), with [100] along [1-1-2], in 73.5 Å² and 138 atoms; the film is strained by +2.5% and −3.3% in the plane and +0.5% along its normal", "values": {"electron_barrier_eV": 0.47, "hole_barrier_eV": 0.91, "work_of_separation_J_per_m2": 0.3, "shortest_distance_across_A": 3.28, "interface_dipole_eV": 0.04}, "standard_errors": {}, "definitions": {"electron_barrier_eV": "The substrate's conduction edge less the Fermi level.", "hole_barrier_eV": "The Fermi level less the substrate's valence edge.", "work_of_separation_J_per_m2": "The energy to part the interface into two relaxed slabs, with the film still strained.", "shortest_distance_across_A": "The shortest distance between an atom of the substrate and one of the film.", "interface_dipole_eV": "How far joining raises the film's levels against the substrate's, from where a common vacuum level puts them."}, "search": ["the learned potential PET-MAD, with D3's dispersion, relaxed 32 placings, and has a work of separation of 0.28 J/m² for this one", "InP ends, before relaxing and in one cell of its face, in InP, InP at 2.1 Å", "HfSiS ends, before relaxing and in one cell of its face, in S, Hf at 0.9 Å"], "other_endings": [], "bonding": "shortest distance across 3.28 Å (S–P, the film's atom first); contacts within 1.17 times their covalent radii and 0.7 Å of both atoms' shortest: none", "structure": {"cell_A": [[4.162, 5.886, 0.0], [-8.324, 5.886, 0.0], [0.0, 0.0, 51.2]], "symbols": "In P In P In P In P In P In P In P In P In P In P In P In P In P In P In P In P In P In P In P In P In P In P In P In P In P In P In P In P In P In P In P In P In P S Hf Si Si Hf S S Hf Si Si Hf S S Hf Si Si Hf S S Hf Si Si Hf S S Hf Si Si Hf S S Hf Si Si Hf S S Hf Si Si Hf S S Hf Si Si Hf S S Hf Si Si Hf S S Hf Si Si Hf S S Hf Si Si Hf S S Hf Si Si Hf S", "substrate_atoms": 66, "positions_from_the_learned_potential_A": [[-4.16, 5.47, 7.21], [-2.08, 10.12, 6.55], [-2.08, 8.82, 8.77], [-4.16, 7.35, 8.87], [-4.16, 5.87, 10.97], [-2.08, 10.27, 10.91], [-2.08, 8.83, 13.01], [-4.16, 7.36, 13.01], [-4.16, 5.89, 15.1], [-2.08, 10.3, 15.1], [-2.08, 8.83, 17.18], [-4.16, 7.36, 17.18], [-4.16, 5.89, 19.26], [-2.08, 10.3, 19.26], [-2.08, 8.83, 21.34], [-4.16, 7.36, 21.34], [-4.17, 5.87, 23.39], [-2.09, 10.26, 23.46], [-2.1, 8.83, 25.61], [-4.18, 7.36, 25.48], [-4.19, 5.53, 27.19], [-2.11, 10.16, 27.82], [-4.16, 11.35, 7.21], [2.08, 4.23, 6.55], [-6.24, 8.82, 8.77], [0.0, 1.47, 8.87], [-4.16, 11.75, 10.97], [2.08, 4.38, 10.91], [2.08, 2.94, 13.01], [0.0, 1.47, 13.01], [0.0, 0.0, 15.1], [2.08, 4.41, 15.1], [2.08, 2.94, 17.18], [0.0, 1.47, 17.18], [0.0, 0.0, 19.26], [2.08, 4.41, 19.26], [2.08, 2.94, 21.34], [0.0, 1.47, 21.34], [-4.16, 11.75, 23.39], [2.07, 4.4, 23.41], [2.06, 2.93, 25.5], [-0.02, 1.45, 25.48], [-4.2, 11.39, 27.2], [2.04, 4.2, 27.7], [-0.0, 5.47, 7.21], [-2.08, 4.23, 6.55], [-2.08, 2.93, 8.77], [0.0, 7.35, 8.87], [0.0, 5.87, 10.97], [-2.08, 4.38, 10.91], [-2.08, 2.94, 13.01], [-0.0, 7.36, 13.01], [0.0, 5.89, 15.1], [-2.08, 4.41, 15.1], [-2.08, 2.94, 17.18], [-0.0, 7.36, 17.18], [0.0, 5.89, 19.26], [-2.08, 4.41, 19.26], [-2.08, 2.94, 21.34], [-0.0, 7.36, 21.34], [-0.0, 5.9, 23.4], [-2.07, 4.41, 23.42], [-2.06, 2.98, 25.54], [0.01, 7.41, 25.49], [0.02, 5.56, 27.18], [-2.08, 4.31, 27.71], [-2.17, 10.13, 44.65], [-1.83, 7.68, 43.66], [-3.21, 8.66, 41.53], [-0.79, 9.15, 41.55], [-2.17, 10.13, 39.4], [-1.82, 7.68, 38.51], [-2.17, 10.13, 36.56], [-1.82, 7.68, 35.67], [-3.21, 8.66, 33.52], [-0.79, 9.15, 33.54], [-2.17, 10.12, 31.38], [-1.83, 7.64, 30.42], [0.6, 8.17, 44.65], [0.95, 5.71, 43.66], [-0.44, 6.7, 41.53], [1.99, 7.19, 41.55], [0.6, 8.17, 39.4], [0.95, 5.71, 38.51], [0.6, 8.17, 36.56], [0.95, 5.71, 35.67], [-0.44, 6.7, 33.53], [1.99, 7.19, 33.55], [0.6, 8.17, 31.42], [0.93, 5.75, 30.44], [3.38, 6.2, 44.65], [-4.6, 9.64, 43.66], [2.34, 4.74, 41.53], [-3.56, 11.11, 41.55], [3.38, 6.2, 39.4], [-4.6, 9.64, 38.51], [3.38, 6.2, 36.56], [-4.6, 9.64, 35.67], [2.34, 4.74, 33.52], [-3.55, 11.11, 33.55], [3.38, 6.21, 31.43], [-4.58, 9.64, 30.47], [-4.25, 7.19, 44.65], [-3.91, 4.73, 43.66], [-5.29, 5.72, 41.53], [-2.87, 6.2, 41.55], [-4.25, 7.19, 39.4], [-3.91, 4.73, 38.51], [-4.25, 7.19, 36.56], [-3.9, 4.73, 35.67], [-5.3, 5.72, 33.52], [-2.86, 6.21, 33.55], [-4.25, 7.2, 31.43], [-3.91, 4.75, 30.46], [-1.48, 5.22, 44.65], [-1.13, 2.77, 43.66], [-2.52, 3.75, 41.53], [-0.09, 4.24, 41.55], [-1.48, 5.22, 39.4], [-1.13, 2.77, 38.51], [-1.48, 5.22, 36.56], [-1.13, 2.77, 35.67], [-2.52, 3.75, 33.53], [-0.09, 4.24, 33.55], [-1.48, 5.22, 31.42], [-1.12, 2.74, 30.46], [1.3, 3.26, 44.65], [-6.68, 6.7, 43.66], [0.26, 1.79, 41.53], [-5.64, 8.17, 41.55], [1.3, 3.26, 39.4], [-6.68, 6.7, 38.51], [1.3, 3.26, 36.56], [-6.68, 6.7, 35.67], [0.26, 1.79, 33.53], [-5.64, 8.17, 33.55], [1.3, 3.26, 31.4], [-6.68, 6.71, 30.41]], "relaxed_positions_A": [[-4.16, 5.47, 7.21], [-2.08, 10.12, 6.55], [-2.08, 8.82, 8.77], [-4.16, 7.35, 8.87], [-4.16, 5.87, 10.97], [-2.08, 10.27, 10.91], [-2.08, 8.83, 13.01], [-4.16, 7.36, 13.01], [-4.16, 5.89, 15.1], [-2.08, 10.3, 15.1], [-2.08, 8.83, 17.18], [-4.16, 7.36, 17.18], [-4.16, 5.89, 19.26], [-2.08, 10.3, 19.26], [-2.08, 8.83, 21.34], [-4.16, 7.36, 21.34], [-4.17, 5.87, 23.4], [-2.08, 10.26, 23.46], [-2.09, 8.83, 25.63], [-4.17, 7.37, 25.47], [-4.2, 5.54, 27.2], [-2.11, 10.16, 27.83], [-4.16, 11.35, 7.21], [2.08, 4.23, 6.55], [-6.24, 8.82, 8.77], [0.0, 1.47, 8.87], [-4.16, 11.75, 10.97], [2.08, 4.38, 10.91], [2.08, 2.94, 13.01], [0.0, 1.47, 13.01], [0.0, 0.0, 15.1], [2.08, 4.41, 15.1], [2.08, 2.94, 17.18], [0.0, 1.47, 17.18], [0.0, 0.0, 19.26], [2.08, 4.41, 19.26], [2.08, 2.94, 21.34], [0.0, 1.47, 21.34], [-4.16, 11.74, 23.39], [2.06, 4.4, 23.42], [2.07, 2.93, 25.51], [-0.01, 1.45, 25.48], [-4.21, 11.38, 27.21], [2.03, 4.18, 27.71], [-0.0, 5.47, 7.21], [-2.08, 4.23, 6.55], [-2.08, 2.93, 8.77], [0.0, 7.35, 8.87], [0.0, 5.87, 10.97], [-2.08, 4.38, 10.91], [-2.08, 2.94, 13.01], [0.0, 7.36, 13.01], [0.0, 5.89, 15.1], [-2.08, 4.41, 15.1], [-2.08, 2.94, 17.18], [0.0, 7.36, 17.18], [0.0, 5.89, 19.26], [-2.08, 4.41, 19.26], [-2.08, 2.94, 21.34], [0.0, 7.36, 21.34], [-0.01, 5.9, 23.41], [-2.07, 4.41, 23.42], [-2.05, 2.98, 25.55], [0.02, 7.41, 25.49], [0.01, 5.55, 27.17], [-2.08, 4.31, 27.71], [-2.17, 10.13, 44.71], [-1.82, 7.67, 43.72], [-3.21, 8.66, 41.59], [-0.78, 9.15, 41.61], [-2.17, 10.13, 39.47], [-1.82, 7.67, 38.57], [-2.17, 10.13, 36.62], [-1.82, 7.67, 35.73], [-3.21, 8.65, 33.56], [-0.79, 9.15, 33.57], [-2.17, 10.12, 31.39], [-1.82, 7.64, 30.43], [0.6, 8.16, 44.71], [0.95, 5.71, 43.72], [-0.44, 6.7, 41.59], [1.99, 7.18, 41.61], [0.61, 8.16, 39.47], [0.95, 5.71, 38.57], [0.61, 8.17, 36.62], [0.95, 5.71, 35.73], [-0.43, 6.69, 33.56], [1.99, 7.18, 33.58], [0.61, 8.17, 31.44], [0.93, 5.75, 30.44], [3.38, 6.2, 44.71], [-4.6, 9.64, 43.72], [2.34, 4.73, 41.59], [-3.56, 11.11, 41.61], [3.38, 6.2, 39.47], [-4.6, 9.64, 38.57], [3.38, 6.2, 36.62], [-4.6, 9.64, 35.73], [2.34, 4.73, 33.56], [-3.55, 11.1, 33.58], [3.39, 6.2, 31.45], [-4.58, 9.63, 30.48], [-4.25, 7.18, 44.71], [-3.9, 4.73, 43.72], [-5.29, 5.71, 41.59], [-2.86, 6.2, 41.61], [-4.25, 7.18, 39.47], [-3.9, 4.73, 38.57], [-4.25, 7.18, 36.62], [-3.9, 4.73, 35.73], [-5.29, 5.71, 33.56], [-2.86, 6.2, 33.58], [-4.24, 7.19, 31.44], [-3.91, 4.75, 30.47], [-1.48, 5.22, 44.71], [-1.13, 2.77, 43.72], [-2.52, 3.75, 41.59], [-0.09, 4.24, 41.61], [-1.48, 5.22, 39.47], [-1.13, 2.77, 38.57], [-1.48, 5.22, 36.62], [-1.13, 2.77, 35.73], [-2.52, 3.75, 33.56], [-0.09, 4.24, 33.58], [-1.48, 5.22, 31.43], [-1.11, 2.73, 30.47], [1.3, 3.26, 44.71], [-6.68, 6.69, 43.72], [0.26, 1.79, 41.59], [-5.64, 8.16, 41.61], [1.3, 3.26, 39.47], [-6.68, 6.69, 38.57], [1.3, 3.26, 36.62], [-6.68, 6.69, 35.73], [0.26, 1.79, 33.56], [-5.64, 8.17, 33.58], [1.3, 3.26, 31.42], [-6.69, 6.71, 30.42]], "largest_force_eV_per_A": 0.013}, "notes_on_the_results": {"warnings": ["HfSiS has few states at its Fermi level, which its faces, strain or doping can therefore move, and it's calculated without spin–orbit coupling."]}, "run_times": ["structure search with the learned potential PET-MAD and D3 (138 atoms): 173 s on 16 vCPUs (Intel Xeon).", "r²SCAN+rVV10 potentials and edges of a bulk crystal in our DFT code (2 atoms): 13 s on 16 vCPUs (Intel Xeon).", "HSE06 band edges of a bulk crystal in our DFT code (2 atoms): 19 s on 16 vCPUs (Intel Xeon).", "r²SCAN+rVV10 relaxation of a slab in our DFT code, 3 runs (66 to 138 atoms): 88 to 395 s each on 16 vCPUs (Intel Xeon).", "r²SCAN+rVV10 single point of a slab in our DFT code (138 atoms): 577 s on 60 vCPUs (Intel Xeon).", "r²SCAN+rVV10 single point of a slab in our DFT code, 2 runs (66 to 72 atoms): 208 to 229 s each on 16 vCPUs (Intel Xeon)."]}